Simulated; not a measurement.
{"subject": "Segregation of Ag to the Σ7 (21-30)[0001] symmetric tilt boundary of Ru (hcp)", "series": ["Guests at the Σ7 (21-30)[0001] symmetric tilt boundary of Ru (hcp), in which the guest changes", "Ag at the grain boundaries of Ru (hcp), in which the boundary changes", "Ag at the Σ7 (21-30)[0001] symmetric tilt boundary of hcp metals, in which the host changes"], "method": "Plane-wave PAW r²SCAN, at a cutoff of 450 eV, with no spin–orbit coupling, zero-point energy or entropy. The periodic cell has 108 sites and one guest for every 0.61 nm² of the boundary, 8.3 Å from its images. Its size is fixed, and its second boundary, whose atoms are held, is 12.2 Å away. The learned potential PET-MAD proposed forms at the boundary from 31 starts. r²SCAN relaxed 7 of those forms, mostly the likeliest to be lowest. The perfect crystal, in a cell of 96 sites, was searched likewise. The starts had the guest both on sites and in holes, and an atom that it replaces goes to the perfect crystal. A guest beside a vacancy wasn't tried, and a large one may lie lower there. Relaxations ran to 0.015 eV/Å, looser than the program's default, on 6 k-points with a Gaussian smearing of 0.25 eV. Each energy is a single point on 39 k-points, at a smearing of 0.15 eV, with a search for lower electronic states, extrapolated to no smearing. In those the program solves a few k-points and interpolates to the rest, which isn't its default, and the search's trials take a coarser mesh. The other cells' meshes are about as dense. The other methods are such single points on r²SCAN's lowest structures, scaled to their own volume of Ru: PBEsol (360 eV, lengths × 0.9954) and RPBE (360 eV, lengths × 1.0116). Neighbours are an element's atoms up to 1.25 times as far as its nearest. A segregation energy is a form's energy less that of the guest's lowest form in the perfect crystal, so a negative one means that the boundary binds it. Whether the guest would dissolve or precipitate isn't tested.", "known_errors": "In our tests on 14 cases in metals, twice the area moved the lowest segregation energy by 0.04 eV on average (6% of the mean size, and at most 0.20 eV), and the change in the work of separation by 0.05 eV on average (5% of the mean size, and at most 0.39 eV). Harder searches on other potentials found a form over 0.05 eV lower, in the bulk or at the boundary, in none of 40 random cases, and on the faces in 1 of 40.", "lab_check": "This sort missed its lab check, of segregation energies in metals. Differences between guests' enthalpies in one metal were off by 0.43 eV, or 139% of their measured size. The median of three of our higher-energy boundaries stood for a polycrystal. Ours is the lowest site's energy at 0 K, while a measurement is made hot, and averages over many sites.", "clean_boundary": {"method": "r²SCAN", "crystal": "hcp", "sigma": 7, "disorientation_deg": 21.79, "energy_J_m2": 1.841, "excess_volume_A": 0.29, "work_of_separation_J_m2": 5.22, "roomiest_hole_radius_A": 2.02, "roomiest_hole_radius_in_the_bulk_A": 1.89, "repeat_in_coincidence_cells": 1, "found_by": "A search of 1,330 trials on interatomic potentials, ranked by the learned PET-MAD, varied the grains' slide, the boundary's number of atoms and its repeat, at the crystal's composition. r²SCAN relaxed the lowest candidates, and this is the lowest of those that ended soundly, or the simplest that ties with it."}, "in_the_perfect_crystal": [{"form": "in place of Ru", "r²SCAN": {"site_without_the_guest": {"neighbours": "12 Ru at a mean 2.67 Å", "Voronoi_volume_A3": 13.5}, "guest_to_neighbours_A": {"Ru": [2.69, 2.69, 2.69, 2.7, 2.7, 2.7, 2.74, 2.74, 2.74, 2.74, 2.74, 2.74]}, "guest_Voronoi_volume_A3": 14.2, "largest_move_of_the_host_A": 0.06, "guest_Bader_charge_e": -0.12}}], "at_the_boundary": [{"form": "in place of Ru, 1.0 Å from the plane (the roomiest site)", "such_places_per_nm2": 3.28, "r²SCAN": {"site_without_the_guest": {"neighbours": "13 Ru at a mean 2.87 Å", "Voronoi_volume_A3": 16.5}, "guest_off_that_site_A": 0.34, "guest_to_neighbours_A": {"Ru": [2.72, 2.79, 2.81, 2.87, 2.87, 2.91, 2.91, 2.94, 2.94, 2.99, 2.99, 3.25, 3.32]}, "guest_Voronoi_volume_A3": 17.4, "largest_move_of_the_host_A": 0.18, "guest_Bader_charge_e": -0.02, "segregation_energy_eV": -1.53}}, {"form": "in place of Ru, 2.7 Å from the plane", "such_places_per_nm2": 3.28, "r²SCAN": {"site_without_the_guest": {"neighbours": "11 Ru at a mean 2.69 Å", "Voronoi_volume_A3": 14.5}, "guest_to_neighbours_A": {"Ru": [2.68, 2.72, 2.76, 2.76, 2.76, 2.76, 2.79, 2.79, 2.79, 2.94, 2.94, 3.32, 3.32]}, "guest_Voronoi_volume_A3": 15.9, "largest_move_of_the_host_A": 0.2, "guest_Bader_charge_e": -0.07}}, {"form": "in place of Ru, 1.1 Å from the plane", "such_places_per_nm2": 3.28, "r²SCAN": {"site_without_the_guest": {"neighbours": "9 Ru at a mean 2.69 Å", "Voronoi_volume_A3": 15.2}, "guest_to_neighbours_A": {"Ru": [2.54, 2.67, 2.67, 2.74, 2.8, 2.83, 2.83, 3.0, 3.02, 3.02, 3.02]}, "guest_Voronoi_volume_A3": 16.4, "largest_move_of_the_host_A": 0.15, "guest_Bader_charge_e": -0.11}}, {"form": "in place of Ru, 2.3 Å from the plane", "such_places_per_nm2": 3.28, "r²SCAN": {"site_without_the_guest": {"neighbours": "11 Ru at a mean 2.68 Å", "Voronoi_volume_A3": 14.2}, "guest_to_neighbours_A": {"Ru": [2.54, 2.68, 2.68, 2.73, 2.82, 2.82, 2.82, 2.96, 2.98, 3.05, 3.05]}, "guest_Voronoi_volume_A3": 16.3, "largest_move_of_the_host_A": 0.78, "guest_Bader_charge_e": -0.12}}, {"form": "in place of Ru, 0.8 Å from the plane", "such_places_per_nm2": 3.28, "r²SCAN": {"site_without_the_guest": {"neighbours": "12 Ru at a mean 2.73 Å", "Voronoi_volume_A3": 14.3}, "guest_to_neighbours_A": {"Ru": [2.67, 2.67, 2.71, 2.71, 2.73, 2.73, 2.81, 2.81, 2.92, 2.92, 2.95, 3.01]}, "guest_Voronoi_volume_A3": 15.5, "largest_move_of_the_host_A": 0.15, "guest_Bader_charge_e": -0.14}}, {"form": "in place of Ru, 2.1 Å from the plane", "such_places_per_nm2": 3.28, "r²SCAN": {"site_without_the_guest": {"neighbours": "12 Ru at a mean 2.70 Å", "Voronoi_volume_A3": 13.9}, "guest_to_neighbours_A": {"Ru": [2.71, 2.71, 2.71, 2.72, 2.72, 2.72, 2.75, 2.77, 2.78, 2.78, 2.83, 2.87]}, "guest_Voronoi_volume_A3": 14.8, "largest_move_of_the_host_A": 0.09, "guest_Bader_charge_e": -0.11}}, {"form": "in place of Ru, 1.8 Å from the plane (the tightest site)", "such_places_per_nm2": 3.28, "r²SCAN": {"site_without_the_guest": {"neighbours": "11 Ru at a mean 2.64 Å", "Voronoi_volume_A3": 13.3}, "guest_to_neighbours_A": {"Ru": [2.47, 2.57, 2.59, 2.65, 2.65, 2.71, 2.73, 2.73, 2.89, 2.93, 2.93]}, "guest_Voronoi_volume_A3": 14.4, "largest_move_of_the_host_A": 0.24, "guest_Bader_charge_e": -0.13}}], "lowest_form": {"segregation_energy_eV": {"r²SCAN": -1.53, "PBEsol": -1.45, "RPBE": -1.47}, "agreement": "The methods agree on the sign. In r²SCAN, PBEsol and RPBE the boundary binds the guest. They span 0.08 eV, or 5% of the largest."}, "cohesion": {"method": "The cell is parted at the weakest cut that was found for the clean boundary (others may be as weak) by 13 Å of vacuum, with a dipole correction, and relaxed. The change in the work of separation is the guest's energy on the faces less that in its lowest form at the boundary (Rice and Wang's measure), so a positive one strengthens it and a negative one embrittles it. This is ideal brittle parting, with no plasticity, and it matters only as far as the guest gathers there. r²SCAN relaxed 4 of the potential's forms on the faces. Some places that would also draw an added Ru atom out of the perfect crystal aren't counted for an added guest.", "lab_check": "This sort passed its lab check, of the sign of a guest's effect on cohesion in metals. Most of those measurements are loose, and the size of the change is unchecked.", "doubts": ["Some of these results are doubtful; see the notes after them."], "with_the_guest_in_its_lowest_form_on_or_just_under_either_face": {"form": "in place of Ru, 0.3 Å beyond the outermost plane of a face", "r²SCAN": {"site_without_the_guest": {"neighbours": "5 Ru at a mean 2.57 Å"}, "guest_off_that_site_A": 0.37, "guest_to_neighbours_A": {"Ru": [2.79, 2.79, 2.79, 2.8, 2.86]}, "largest_move_of_the_host_A": 0.15, "guest_Bader_charge_e": -0.03, "change_in_work_function_eV": -0.03, "segregation_energy_eV": -2.62}, "change_in_work_of_separation_eV_per_guest": {"r²SCAN": -1.09, "PBEsol": -1.09, "RPBE": -1.11}, "at_this_coverage": {"r²SCAN": {"J_m2": -0.29, "percent_of_the_clean_work": -5.5}}, "agreement": "The methods agree on the sign. In r²SCAN, PBEsol and RPBE it lowers the work of separation of the boundary. They span 0.02 eV, or 2% of the largest."}, "with_the_guest_left_where_that_cut_finds_it": {"form": "in place of Ru, 0.3 Å beneath the outermost plane of a face, though open to the vacuum", "r²SCAN": {"site_without_the_guest": {"neighbours": "8 Ru at a mean 2.63 Å"}, "guest_off_that_site_A": 0.53, "guest_to_neighbours_A": {"Ru": [2.74, 2.77, 2.79, 2.8, 2.83, 2.83, 3.09, 3.12]}, "largest_move_of_the_host_A": 0.07, "guest_Bader_charge_e": -0.05, "change_in_work_function_eV": -0.01, "segregation_energy_eV": -2.0}, "change_in_work_of_separation_eV_per_guest": {"r²SCAN": -0.47, "PBEsol": -0.48, "RPBE": -0.51}, "at_this_coverage": {"r²SCAN": {"J_m2": -0.12, "percent_of_the_clean_work": -2.4}}, "agreement": "The methods agree on the sign. In r²SCAN, PBEsol and RPBE it lowers the work of this parting, which isn't the easiest. They span 0.04 eV, or 8% of the largest."}, "notes_on_the_results": {"doubts": ["In r²SCAN, PBEsol and RPBE, on the faces, the cell without the guest is magnetic, which may be an artefact."]}}, "structure": {"about": "The lowest form at the boundary, relaxed in r²SCAN, in Å, from the guest outwards. The boundary is normal to z.", "cell": [[4.262, 7.154, 0.0], [-4.262, 7.154, 0.0], [0.0, 0.0, 24.483]], "atoms": "Ag 0.00 0.00 0.00; Ru 0.00 -2.71 -0.10; Ru 0.00 2.38 1.46; Ru 0.00 2.30 -1.61; Ru 2.16 0.84 1.70; Ru -2.16 0.84 1.70; Ru -2.16 0.73 -1.80; Ru 2.16 0.73 -1.80; Ru -2.16 -1.66 1.11; Ru 2.16 -1.66 1.11; Ru 2.15 -1.63 -1.28; Ru -2.16 -1.63 -1.28; Ru 0.00 0.30 3.24; Ru 0.00 -2.22 2.47; Ru 0.00 0.23 -3.39; Ru 0.00 -2.29 -2.63; Ru -2.11 2.84 -0.08; Ru 2.11 2.84 -0.08; Ru -2.14 -1.20 3.63; Ru 2.14 -1.20 3.63; Ru 0.00 4.46 -0.11; Ru -2.13 -1.29 -3.82; Ru 2.13 -1.29 -3.82; Ru 2.14 3.39 2.65; Ru -2.14 3.39 2.65; Ru -2.14 3.31 -2.79; Ru 2.15 3.31 -2.79; Ru 0.00 -4.80 1.39; Ru 0.00 2.87 4.11; Ru -2.14 1.34 4.37; Ru 2.14 1.34 4.37; Ru 0.00 2.80 -4.26; Ru 0.00 -4.93 -1.49; Ru 2.13 1.27 -4.53; Ru -2.13 1.27 -4.53; Ru 0.00 -1.71 5.08; Ru 0.00 4.92 2.47; Ru 0.00 4.84 -2.66; Ru 0.00 -1.81 -5.25; Ru 0.00 0.83 5.84; Ru 0.00 -4.27 4.10; Ru 0.00 0.74 -6.01; Ru 0.00 -4.35 -4.25; Ru -2.13 -3.25 5.33; Ru 2.13 -3.25 5.33; Ru -2.13 -0.70 6.26; Ru 2.13 -0.70 6.26; Ru 2.13 -3.34 -5.48; Ru -2.13 -3.34 -5.48; Ru 2.13 -0.78 -6.41; Ru -2.13 -0.78 -6.41; Ru 0.00 7.03 0.32; Ru 0.00 5.45 5.08; Ru 0.00 5.35 -5.25; Ru 0.00 -6.83 3.18; Ru -2.13 1.85 7.00; Ru 2.13 1.85 7.01; Ru 0.00 3.38 6.79; Ru 0.00 3.29 -6.95; Ru -2.13 1.75 -7.19; Ru 2.13 1.75 -7.19; Ru 0.00 -6.93 -3.39; Ru 0.00 -3.77 6.78; Ru 0.00 -1.22 7.73; Ru 0.00 -3.87 -6.94; Ru 0.00 -1.29 -7.89; Ru 0.00 1.33 8.44; Ru 0.00 -6.33 5.85; Ru 0.00 1.23 -8.64; Ru -2.13 -2.75 8.01; Ru 2.13 -2.75 8.01; Ru 0.00 -6.41 -6.00; Ru -2.13 -2.83 -8.15; Ru 2.13 -2.83 -8.15; Ru 2.13 -0.18 8.89; Ru -2.13 -0.18 8.89; Ru -2.13 -0.28 -9.09; Ru 2.13 -0.28 -9.09; Ru 0.00 5.93 7.73; Ru 0.00 5.86 -7.89; Ru 0.00 -3.24 9.49; Ru -2.13 2.35 9.60; Ru 2.13 2.35 9.60; Ru 0.00 -3.35 -9.62; Ru 0.00 -5.82 8.44; Ru 0.00 3.92 9.49; Ru -2.13 2.26 -9.79; Ru 2.13 2.26 -9.79; Ru 0.00 3.81 -9.62; Ru 0.00 -5.92 -8.63; Ru 0.00 -0.69 10.51; Ru 0.00 -0.83 -10.58; Ru 0.00 1.68 10.96; Ru -2.13 -2.15 10.76; Ru 2.13 -2.15 10.76; Ru 0.00 1.70 -11.14; Ru -2.13 -2.32 -10.85; Ru 2.13 -2.32 -10.85; Ru -2.13 0.15 -11.93; Ru 2.13 0.15 -11.93; Ru 0.00 -5.48 10.96; Ru 0.00 6.32 -10.58; Ru 0.00 6.47 10.51; Ru 0.00 -5.45 -11.14; Ru 0.00 -2.83 12.16; Ru -2.13 2.73 12.13; Ru 2.13 2.73 12.13; Ru 0.00 4.33 12.16"}, "run_times": ["relaxations with the learned potential PET-MAD, which propose the guest's sites, 3 runs (96 to 108 atoms): 98 to 204 s each on 16 vCPUs (AMD EPYC).", "r²SCAN relaxation, 14 runs (96 to 108 atoms): 79 to 598 s each on 8 vCPUs (AMD EPYC, Intel Xeon).", "r²SCAN single point, with a search for lower electronic states, in the DFT code, 2 runs (96 atoms): 659 to 938 s each on 8 vCPUs (AMD EPYC).", "PBEsol stresses of the perfect crystal, for its lattice, in the DFT code (2 atoms): 13 s on 16 vCPUs (AMD EPYC).", "PBEsol single point, with a search for lower electronic states, in the DFT code, 4 runs (96 to 108 atoms): 295 to 612 s each on 8 vCPUs (AMD EPYC).", "RPBE stresses of the perfect crystal, for its lattice, in the DFT code (2 atoms): 13 s on 16 vCPUs (AMD EPYC).", "RPBE single point, with a search for lower electronic states, in the DFT code, 4 runs (96 to 108 atoms): 255 to 656 s each on 8 vCPUs (AMD EPYC).", "r²SCAN single point, with a search for lower electronic states, in the DFT code, 8 runs (108 atoms): 36 to 118 s each on one H200.", "r²SCAN single point, with a search for lower electronic states, in the DFT code, 3 runs (108 atoms): 36 to 41 s each on one H100.", "r²SCAN relaxation, in which at least one calculation stopped for want of memory: 272 s on 8 vCPUs (AMD EPYC).", "r²SCAN relaxation (108 atoms): 410 s on 16 vCPUs (AMD EPYC).", "r²SCAN relaxation (108 atoms): 26 s on one H100.", "r²SCAN relaxation, 4 runs (108 atoms): 23 to 32 s each on one H200.", "PBEsol single point, with a search for lower electronic states, in the DFT code, 3 runs (108 atoms): 45 to 59 s each on one H200.", "RPBE single point, with a search for lower electronic states, in the DFT code, 3 runs (108 atoms): 51 to 54 s each on one H200."]}